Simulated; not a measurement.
{"series": "Adsorption of the hydrides of Si, P, S and Cl on a free monolayer of h-BN, beyond DFT", "what_changes": "the element", "about": "These values are gathered from the members' own records, and the series may have further members that aren't given here. A pair of members is compared in the methods that have both. The methods disagree on it if two put it in opposite orders, each by more than any stated margin, and it's otherwise too close to tell if one is within that margin. Signs are counted likewise. A percentage is null where the mean size is within the margin. Agreement between methods doesn't show that they're right.", "quantities": [{"quantity": "adsorption energy, in eV", "methods_and_checks": ["Plane-wave PAW DFT, with one adsorbate in a periodic slab's cell. A learned potential proposed the poses, r²SCAN+rVV10 relaxed the best, and the other functionals took its lowest structure, which they relaxed again on metals and left as it was elsewhere, so another form may be lower in them. Each value is for the lowest structure found in which the adsorbate stays whole, counted from the clean slab and the free adsorbate, and is negative for binding. A member that reacted in every start, or in effect in its lowest structure, is missing. Reactions weren't searched for and no barrier was calculated, so a member with no remark on a lower product may be only metastable too. Members can also differ in their cell, as each one's coverage shows, and unlike surfaces in their slab's thickness and in how fully they're ended. The methods beyond DFT are single points on r²SCAN+rVV10's structures. The RPA takes the whole slab and PBEsol's orbitals, and rSE adds renormalised single excitations. A CCSD(T)-corrected value is RPA+rSE's on the slab, or failing that r²SCAN+rVV10's, plus CCSD(T)'s difference from it on a capped cluster."], "members": [{"member": "H2S", "note": "0.7 per nm²; no bond to the surface; in r²SCAN+rVV10 its class is unchecked against measurements; in CCSD(T) its class is unchecked against measurements", "CCSD(T)-corrected": -0.16, "RPA+rSE": -0.16, "RPA": -0.12, "r²SCAN+rVV10": -0.17, "rev-vdW-DF2": -0.17, "RPBE-D3": -0.17, "HSE06-D3": -0.19, "ωB97M-V": -0.19}, {"member": "HCl", "note": "0.7 per nm²; hydrogen-bonded; in r²SCAN+rVV10 its class is unchecked against measurements; in CCSD(T) its class is unchecked against measurements", "CCSD(T)-corrected": -0.15, "RPA+rSE": -0.15, "RPA": -0.11, "r²SCAN+rVV10": -0.19, "rev-vdW-DF2": -0.18, "RPBE-D3": -0.21, "HSE06-D3": -0.2, "ωB97M-V": -0.17}], "agreement": {"margin": 0.05, "all methods": {"on_each_member's_sign": {"agree": 2, "disagree": 0}, "on_each_pair's_order": {"agree": 0, "disagree": 0, "too_close_to_tell": 1}}, "RPA+rSE against CCSD(T)-corrected": {"on_each_member's_sign": {"agree": 2, "disagree": 0}, "on_each_pair's_order": {"agree": 0, "disagree": 0, "too_close_to_tell": 1}, "mean_difference": 0.0, "mean_absolute_difference_as_percent_of_the_mean_size": 0.0, "mean_absolute_difference_in_changes_between_members_as_percent_of_their_mean_size": null}, "RPA against CCSD(T)-corrected": {"on_each_member's_sign": {"agree": 2, "disagree": 0}, "on_each_pair's_order": {"agree": 0, "disagree": 0, "too_close_to_tell": 1}, "mean_difference": 0.04, "mean_absolute_difference_as_percent_of_the_mean_size": 25.8, "mean_absolute_difference_in_changes_between_members_as_percent_of_their_mean_size": null}, "r²SCAN+rVV10 against CCSD(T)-corrected": {"on_each_member's_sign": {"agree": 2, "disagree": 0}, "on_each_pair's_order": {"agree": 0, "disagree": 0, "too_close_to_tell": 1}, "mean_difference": -0.025, "mean_absolute_difference_as_percent_of_the_mean_size": 16.1, "mean_absolute_difference_in_changes_between_members_as_percent_of_their_mean_size": null}, "rev-vdW-DF2 against CCSD(T)-corrected": {"on_each_member's_sign": {"agree": 2, "disagree": 0}, "on_each_pair's_order": {"agree": 0, "disagree": 0, "too_close_to_tell": 1}, "mean_difference": -0.02, "mean_absolute_difference_as_percent_of_the_mean_size": 12.9, "mean_absolute_difference_in_changes_between_members_as_percent_of_their_mean_size": null}, "RPBE-D3 against CCSD(T)-corrected": {"on_each_member's_sign": {"agree": 2, "disagree": 0}, "on_each_pair's_order": {"agree": 0, "disagree": 0, "too_close_to_tell": 1}, "mean_difference": -0.035, "mean_absolute_difference_as_percent_of_the_mean_size": 22.6, "mean_absolute_difference_in_changes_between_members_as_percent_of_their_mean_size": null}, "HSE06-D3 against CCSD(T)-corrected": {"on_each_member's_sign": {"agree": 2, "disagree": 0}, "on_each_pair's_order": {"agree": 0, "disagree": 0, "too_close_to_tell": 1}, "mean_difference": -0.04, "mean_absolute_difference_as_percent_of_the_mean_size": 25.8, "mean_absolute_difference_in_changes_between_members_as_percent_of_their_mean_size": null}, "ωB97M-V against CCSD(T)-corrected": {"on_each_member's_sign": {"agree": 2, "disagree": 0}, "on_each_pair's_order": {"agree": 0, "disagree": 0, "too_close_to_tell": 1}, "mean_difference": -0.025, "mean_absolute_difference_as_percent_of_the_mean_size": 16.1, "mean_absolute_difference_in_changes_between_members_as_percent_of_their_mean_size": null}}}]}